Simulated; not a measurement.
{"formula": "Zr2NiIr", "space_group": "Pmn2_1", "property": "plasma frequency and Fermi velocity", "method": {"name": "r²SCAN", "program": "The DFT code and BoltzTraP2 26.3.1", "known_error": "In our tests on 28 metals, its plasma frequencies missed the measured ones by 13% in the median and were mostly too high, most of all in the magnets Fe and FeSn, at 1.7 and 2.6 times the measured."}, "notes": ["BoltzTraP2 interpolated the bands from 616 irreducible k-points. The sums over the Fermi surface are at 300 K, without spin–orbit coupling. The plasma frequency is Drude's, unscreened. All electrons are taken to have one mean free path λ, which isn't calculated. Correlations that make electrons heavier are left out."], "caution": "The crystal's structure or ground state is in some doubt; see the notes after the results.", "values": {"plasma_frequency_eV": 3.28, "rms_fermi_velocity_1e5_m_per_s": 2.91, "resistivity_times_mean_free_path_1e-16_ohm_m2": 14.2, "lowest_plasma_frequency_eV": 3.06, "highest_plasma_frequency_eV": 3.49, "resistivity_times_mean_free_path_along_best_axis_1e-16_ohm_m2": 13.0, "resistivity_times_mean_free_path_along_worst_axis_1e-16_ohm_m2": 16.1}, "structure": {"cell": {"a": 4.258, "b": 6.341, "c": 5.228}, "sites": [["Zr", "2a", 0, 0.0678, 0], ["Zr", "2a", 0, 0.575, 0.2248], ["Ni", "2a", 0, 0.6995, 0.7047], ["Ir", "2a", 0, 0.213, 0.5095]], "relaxed_in": "r²SCAN", "starting_structure": "a guess, made by putting other elements into another crystal's structure, and relaxing or resizing it with learned potentials"}, "ground_state": {"method": "r²SCAN", "program": "dft", "energy_above_hull_meV_per_atom": 0, "magnetic_order": "none"}, "notes_on_the_results": {"notes": ["The plasma frequency is 3.49 eV along c, 3.29 along b and 3.06 along a, with a root mean square of 3.28. On their own k-mesh, these sums have 0.86 states per eV and atom at the Fermi level.", "The resistivity times λ is 13.0 × 10⁻¹⁶ Ω m² along c, 14.1 along b and 16.1 along a, with a harmonic mean of 14.2.", "The remaining notes are on the crystal's structure and ground state.", "Learned potentials relaxed some other structures of this formula and put them higher, and DFT didn't calculate them, so one may still be lower."]}, "run_times": {"this_property": ["r²SCAN single point with band energies (8 atoms, 288 k-points, bands at 105 k-points): 33 s on 4 vCPUs (AMD EPYC).", "r²SCAN single point with band energies, 4 runs (8 atoms, 288 k-points): from 15 s (bands at 240 k-points) to 25 s (bands at 616 k-points) on 16 vCPUs (AMD EPYC), summing to 79 s.", "BoltzTraP2, band interpolation and Boltzmann transport, 3 runs (8 atoms, 6 bands): from 3 s (240 irreducible k-points) to 6 s (105 irreducible k-points) on 4 vCPUs (AMD EPYC), summing to 14 s.", "Together these used 24 vCPU-minutes."]}}